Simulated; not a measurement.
{"formula": "LiAc4CuO8", "space_group": "Cmmm", "property": "orbital make-up of the electronic states", "method": {"name": "r²SCAN, with Löwdin's projections of the states", "program": "our DFT code", "known_error": "In our tests on 61 crystals, our DFT code and VASP agreed within 0.05 eV on a centre and 1 point on a share nine times in ten, but another choice of orbitals often changes a share by 10 to 60% of itself, and typically moves a centre by 0.1 eV, or by 0.3 for an early metal's d and 0.7 for a metal's p."}, "notes": ["Our DFT code projects the states on free atoms' orbitals, made orthogonal by Löwdin's method, and our own script averages over energy, so counts and shares are approximate.", "A shell's centre is the mean energy of the middle 80% of its filled states, over all its element's atoms, and its marks are the means around their 10% and 90% points. Its count includes its share of the bonds, so a formally empty shell has one too.", "What a shell has below the lowest energy that is counted, as in the 2s bands of N, O and F, is left out, so its count can be short.", "Energies are from the valence-band top, and states are counted down to −12 eV. A shell may have gaps between its marks, so its centre is a mean and needn't be a level. Weight in a distant band can pull a mark far out, and the centre too.", "The shares of the highest filled and the lowest empty state are means over any states that are degenerate with them. Those within 0.3 eV can differ, since a flatter band nearby can outweigh that state.", "The rest of the states lies in shells that aren't named, such as most elements' outer s, or in no orbital, as between the atoms. Most metals' empty p shells aren't projected on, so their neighbours' counts and shares take in part of that weight.", "The d shell of Ac is wide enough to take in part of the neighbours' states, so its weight in the filled states can be too high.", "The f shell of Ac is empty in the free atom, so its count is mixed in from other states, and its weight in the filled states depends much on the projection.", "The values leave out spin–orbit coupling.", "The remaining notes are on the crystal's structure and ground state.", "In our tests on oxides and fluorides of Cu or Ag that is beyond divalent, the gap in r²SCAN was typically 45 to 65% narrower than HSE06's, which may itself be too wide."], "values": {"filled_shells": {"Cu 3d": {"electrons_per_atom": 9.1, "centre_eV": -3.4, "lower_mark_eV": -4.7, "upper_mark_eV": -1.3}, "Ac 6d": {"electrons_per_atom": 1.1, "centre_eV": -1.9, "lower_mark_eV": -3.9, "upper_mark_eV": -0.9}, "Ac 5f": {"electrons_per_atom": 0.4, "centre_eV": -1.34, "lower_mark_eV": -4.8, "upper_mark_eV": -0.4}, "O 2p": {"electrons_per_atom": 4.8, "centre_eV": -1.54, "lower_mark_eV": -3.8, "upper_mark_eV": -0.4}}, "shares_within_0.3_eV_of_the_valence_band_top_percent": {"O 2p": 87, "Ac 5f": 5, "Ac 6d": 2, "Cu 3d": 1, "the rest": 5}, "shares_within_0.3_eV_of_the_conduction_band_bottom_percent": {"O 2p": 49, "Cu 3d": 36, "Ac 6d": 3, "Ac 5f": 1, "the rest": 11}, "shares_of_the_highest_filled_state_percent": {"O 2p": 91, "Ac 5f": 4, "Ac 6d": 1, "the rest": 4}, "shares_of_the_lowest_empty_state_percent": {"O 2p": 43, "Cu 3d": 38, "Ac 6d": 4, "Ac 5f": 2, "the rest": 14}}, "structure": {"cell": {"a": 5.838, "b": 13.05, "c": 5.84}, "sites": [["Li", "2a", 0, 0, 0], ["Cu", "2c", 0.5, 0, 0.5], ["Ac", "4i", 0, 0.3536, 0], ["Ac", "4j", 0, 0.1473, 0.5], ["O", "8m", 0.25, 0.25, 0.2485], ["O", "8o", 0.2707, 0, 0.2711]], "relaxed_in": "r²SCAN", "starting_structure": "a guess, made by putting other elements into another crystal's structure, and relaxing or resizing it with learned potentials"}, "ground_state": {"method": "r²SCAN", "program": "our DFT code", "energy_above_hull_meV_per_atom": 14, "magnetic_order": "none"}, "run_times": {"this_property": ["Our DFT code, r²SCAN single point with density of states (14 atoms, 180 k-points, 1,210-point k-mesh for the density of states): 23 s on 16 vCPUs (AMD EPYC)."]}}